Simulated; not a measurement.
{"formula": "Zr3Pd2Pt", "space_group": "P2_1/m", "property": "Bader charges", "method": {"name": "r²SCAN, with Bader's analysis of the density", "program": "our DFT code", "known_error": "In our tests on over 100 crystals, our DFT code's and VASP's mean charges of an element differed by 0.01 e in the median, and by about 0.3 e at most, in perchlorates, where our DFT code's match a calculation with all the electrons."}, "notes": ["Sites are numbered by element in the order of the structure's list, and are given only where an element's atoms differ by 0.05 e or more.", "A Bader charge is not an oxidation state: in a salt it's usually smaller, and in an alloy it also counts how the atoms share the space.", "Our own script averages the atoms' charges, and gives any maximum of the density on a bond between two like atoms of a non-metal or metalloid to those atoms.", "Electrons between the atoms, as in an electride, count as an atom's unless the density has a maximum there.", "The values leave out spin–orbit coupling."], "values": {"mean_charges_e": {"Zr": 1.67, "Pd": -1.5, "Pt": -2.0}, "charges_of_unlike_sites_e": {"Zr1": 1.66, "Zr2": 1.72, "Zr3": 1.62, "Pd1": -1.47, "Pd2": -1.54}, "mean_basin_volumes_Å3": {"Zr": 14.3, "Pd": 22.8, "Pt": 25.8}}, "structure": {"cell": {"a": 5.433, "b": 4.381, "c": 9.65, "beta": 95.8}, "sites": [["Zr", "2e", 0.098, 0.25, 0.2833], ["Zr", "2e", 0.2383, 0.25, 0.9537], ["Zr", "2e", 0.3811, 0.25, 0.6187], ["Pd", "2e", 0.5961, 0.25, 0.1998], ["Pd", "2e", 0.8512, 0.25, 0.5289], ["Pt", "2e", 0.7363, 0.25, 0.862]], "relaxed_in": "r²SCAN", "starting_structure": "a guess, made by putting other elements into another crystal's structure, and relaxing or resizing it with learned potentials"}, "ground_state": {"method": "r²SCAN", "program": "our DFT code", "energy_above_hull_meV_per_atom": 5, "magnetic_order": "none"}, "run_times": {"this_property": ["Our DFT code, r²SCAN single point with Bader charges (12 atoms, 392 k-points): 19 s on 16 vCPUs (AMD EPYC)."]}}